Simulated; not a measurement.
{"film": "amorphous In–Ga–Zn oxide (In:Ga:Zn = 2:3:1)", "defect": "an added N₂ molecule", "series": "N₂ molecules in amorphous In–Ga–Zn oxide (In:Ga:Zn = 2:3:1), from site to site", "method": "Plane-wave PAW DFT in our DFT code, at the one k-point (¼, ¼, ¼) and at the film's own fixed lattice. r²SCAN found the structures, with the middle of a smooth cutoff at 330 eV in the searches and then at 540 eV. HSE06, DD-PBE0 and HISS are single points at those structures, at 510 eV. DD-PBE0 has 1/ε∞ = 0.282 of exact exchange, by the film's calculated ε∞, and HISS is a double range-separated hybrid. An even number of electrons was relaxed without spin, and then tested for a lower magnetic state in r²SCAN, but not in the hybrids. \"HSE06, relaxed\" is no single point, but has each structure converged again in HSE06. At each charge DFT relaxed starting structures about the site. Where a first round of those gave a form of the wanted sort, with an even number of electrons, a learned potential proposed more. The lowest form of that sort was taken, which needn't be the lowest in the cell. Where hops were searched, it then settled, step by step, into any lower minimum that it reaches with its charge kept, either over less than 0.2 eV or, if that minimum is no hop away, by a way no higher than its lowest hop. The film wasn't annealed about it. Only whole, neutral N₂ was searched. The first starts lay within about 3.5 Å of the chosen O, and were followed wherever they relaxed to. No dispersion correction was added, which would lower a molecule's energy in the film. Its turning and rattling are treated as harmonic vibrations, which is crude in a wide void. A hop moves the defect by over 1.5 Å, or changes which anions are bonded to each other. It keeps its charge all the way, and in r²SCAN has a barrier back of at least 0.15 eV. Ways on which the charge leaves for a band weren't aimed at, and don't count. A hop may only cross the void that it's in, and leaving that can take several times as much, so the lowest doesn't show how mobile it is. It starts beside its cell's widest void, so the barriers to leaving that are probably higher than those between narrower places. A hop's barrier is r²SCAN's highest saddle over the start, with no zero-point energy or correction for images. Where it has several, those within 0.1 eV of that one were tested too, and some lower ones, as where its prefactor is large. Its rate adds the waiting time over any of them that lengthens the wait by a quarter or more in some method. An untested one may still be the slowest. A rate is along that one way, and counts no time in any minimum but the start. A hop's end may fall further. A single hop may be undone, so these aren't the activation energies of diffusion. Climbing-image nudged elastic bands (NEBs) ran towards the likeliest neighbouring minima. A saddle was sought at each hump, and any that converged was relaxed down both sides, until saddles, or NEBs with no hump, joined the two ends, or a few rounds had run. The lowest hops found are given, with each sort of end in turn. Rates are from harmonic transition-state theory with quantum modes and no thermal expansion, times Skodje and Truhlar's tunnelling factor for a parabolic barrier. A prefactor is one saddle's rate divided by exp(−barrier/kT), so it includes the zero-point energy, which the barrier leaves out. Every method's rate has r²SCAN's prefactor, in which any other mode within 15 cm⁻¹ of zero counts as 15. The modes are the whole cell's, at the lower cutoff. Structures and charges are r²SCAN's. A way that was still unjoined after a few rounds of NEBs was dropped, unless those put it under every joined hop, in which case more were run. In, Ga and Zn count as bonded to O, F or N within 2.65, 2.35 and 2.5 Å, and to Cl within 0.35 more. Two anions are bonded within 2.1 Å, or 2.3 with Cl. A metal's count of O leaves out an added O₂. Its bond to O is broken or made if it passes that length by 0.15 Å on both sides.", "film's_making": "The film is modelled by 8 cubic, periodic and stoichiometric cells of 174 atoms, with no surface and no hydrogen of their own. A learned potential cooled each from a melt, at 10 K/ps from 1,900 to 700 K, at no pressure. r²SCAN relaxed the cells to zero pressure, though a cube keeps a shear stress of about 1 GPa, and aged them: it put a vacancy (neutral, and +2) or a proton at each O, or a hydride beside each metal atom, relaxed, undid that and relaxed again, and kept any form that was over 0.04 eV lower with no O–O or metal–metal bond. A wider search can still find lower ones. A sputtered or ALD film isn't made so, and its structure may differ.", "known_errors": "At 14 sites of seven such defects in two compositions, r²SCAN's search was repeated with about twice the starts and paths. Two, of F and Cl in an O's place, found lower starts and hadn't ended. Of the others' 14 lowest barriers, eight stayed within 0.05 eV, and six fell, by 3 to 23%, so a lower hop is often missed. Converged again in cells four times as large, in r²SCAN at the lower cutoff, 13 barriers moved by 0.06 eV (root mean square; 4% of their mean), and one of them by about 20%. Another, which moves 26 atoms, didn't converge there. At the same structures, 94 r²SCAN barriers, none of them O₂'s, differed in VASP by 0.05 eV (root mean square; 4% of their mean), and the oxide ion's by 9%. Against the RPA at the same structures, 131 barriers of F, Cl, N₂ and the oxide ion differed by 8% in r²SCAN, 4% in HSE06, 5% in DD-PBE0 and 14% in HISS (root mean squares, over their mean of 1.3 eV). These defects' prefactors weren't tested, and nor was the harmonic approximation.", "lab_check": "We know of no measured barrier or rate that is surely this defect's, so these values are unchecked.", "cell": {"atoms": "In24 Ga36 Zn12 O102", "side_Å": 12.92, "film's_density_g/cm³": 5.81}, "site": "cell 8, site 99, an O that was chosen beside its cell's widest void", "charges": [{"charge": "0", "start": {"it_is": "an N₂ molecule", "bonds": ["N–N at 1.093 Å"], "its_anions": [{"atom": "N", "its_metals_(and_how_many_O_each_has)": "none", "Bader_charge_e": -0.04}, {"atom": "N", "its_metals_(and_how_many_O_each_has)": "none", "Bader_charge_e": -0.05}]}, "search": "12 relaxations at neighbouring places, 14 NEBs and 5 saddles, some of which may be the same", "hops": [{"hop": "N₂ moves to another place", "its_move_Å": 3.43, "saddles_on_the_way": 1, "film's_change": {"furthest_move": "N by 3.54 Å", "move_over_0.5_Å": "2 N, 2 Zn and 5 O", "bonds_broken": "1 Ga–O and 1 Zn–O", "bonds_made": "1 In–O, 1 Ga–O and 1 Zn–O"}, "saddle": {"its_unstable_mode_moves_most": "N", "bonds": ["N–N at 1.098 Å"], "its_anions": [{"atom": "N", "its_metals_(and_how_many_O_each_has)": "none", "Bader_charge_e": 0.0}, {"atom": "N", "its_metals_(and_how_many_O_each_has)": "Zn at 2.18 Å (4 O)", "Bader_charge_e": -0.11}], "atoms_within_3.5_Å_of_the_moving_N_xyz": "N 0.00 0.00 0.00; N 0.14 -0.75 -0.79; O 1.20 -1.42 1.53; O -2.26 0.41 -0.78; O 1.09 1.48 -1.80; Zn 1.75 -2.10 -0.20; Ga -0.39 -1.44 2.33; O -1.83 -0.16 2.20; Ga -2.54 1.07 0.89; In -1.10 1.68 -2.09; O -0.62 2.98 -0.42; O 2.93 -0.84 -1.02; Ga 1.21 2.95 -0.65; Ga 2.58 0.50 -2.19", "imaginary_wavenumber_cm⁻¹": 53}, "end": {"it_is": "an N₂ molecule", "bonds": ["N–N at 1.098 Å"], "its_anions": [{"atom": "N", "its_metals_(and_how_many_O_each_has)": "none", "Bader_charge_e": -0.06}, {"atom": "N", "its_metals_(and_how_many_O_each_has)": "Zn at 2.24 Å (4 O)", "Bader_charge_e": -0.07}]}, "end_over_the_start_eV": {"r²SCAN": 1.43, "HSE06": 1.44, "DD-PBE0": 1.43, "HISS": 1.42, "HSE06, relaxed": 1.44}, "barrier_eV": {"r²SCAN": 1.69, "HSE06": 1.69, "DD-PBE0": 1.67, "HISS": 1.62, "HSE06, relaxed": 1.69}, "barrier's_range_across_methods": {"eV": 0.07, "percent_of_their_mean": 4}, "zero-point_change_eV": 0.05, "rates": {"100 °C": {"prefactor_THz": 1.2, "log10_of_the_rate_per_second": {"r²SCAN": -10.8, "HSE06": -10.8, "DD-PBE0": -10.5, "HISS": -9.8, "HSE06, relaxed": -10.7}, "range_in_decades": 0.9}, "250 °C": {"prefactor_THz": 1.6, "log10_of_the_rate_per_second": {"r²SCAN": -4.1, "HSE06": -4.1, "DD-PBE0": -3.9, "HISS": -3.4, "HSE06, relaxed": -4.1}, "range_in_decades": 0.7}, "400 °C": {"prefactor_THz": 1.8, "log10_of_the_rate_per_second": {"r²SCAN": -0.4, "HSE06": -0.4, "DD-PBE0": -0.2, "HISS": 0.1, "HSE06, relaxed": -0.4}, "range_in_decades": 0.5}}}], "barriers_of_the_other_hops_that_were_found,_in_r²SCAN_at_the_lower_cutoff_eV": [2.06]}], "note_on_the_runs": "A run of rough relaxations has up to four, with the time of all and the steps of the longest.", "run_times": ["rough r²SCAN relaxations of a search, in our DFT code, 3 runs (176 atoms): 1,290 to 2,976 s each on 4 vCPUs (Intel Xeon).", "rough r²SCAN bands, with their saddles and descents, in our DFT code, 14 runs (176 atoms): 255 to 4,914 s each on 4 vCPUs (AMD EPYC, AMD EPYC 9755, Intel Xeon).", "r²SCAN saddle search and single point, in our DFT code (176 atoms): 406 s on 8 vCPUs (Intel Xeon 6975P-C).", "single points in HSE06, DD-PBE0, HISS, with the search for lower states, in our DFT code, 2 runs (176 atoms): 41 s each on one H100.", "HSE06 saddle search and single point, in our DFT code (176 atoms): 42 s on one H100.", "r²SCAN relaxation and single point, in our DFT code (176 atoms): 342 s on 8 vCPUs (AMD EPYC 9755).", "HSE06 relaxation and single point, in our DFT code (176 atoms): 25 s on one H100.", "the whole cell's rough r²SCAN force constants, by finite differences, in our DFT code, 2 runs (176 atoms): 214 to 284 s each on one H100."]}